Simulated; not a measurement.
{"material": "R-3m KHoS₂(0001) on Pnma Ca₂GeO₄(101)", "family": "junctions of semiconductors and insulators", "design": {"substrate": "Ca2GeO4", "film": "KHoS2", "fit": 1}, "method": "One abrupt interface between two stoichiometric slabs in vacuum, at 0 K, with the film strained to the substrate. Indices are on the axes of each space group's standard setting. Each crystal was relaxed beforehand in r²SCAN+rVV10 in VASP. The learned potential PET-MAD ranked its faces and endings, and with D3 chose the arrangement, and but for magnetic metals and some other magnets set the film's thinning and inner displacements and each slab's far face, which DFT holds as they are. r²SCAN+rVV10 in our DFT code (PAW, 480 eV, dipole correction) relaxed up to 6 Å on each side of the interface, and the same atoms of each slab alone, for up to three pairs of endings. The values are those of the pair with the highest work of separation less the cost of its two cuts, which is the potential's less what the bare slabs gain in DFT. Band edges are those of the unstrained bulk crystals in HSE06, plus any spin–orbit shift from r²SCAN in VASP, lined up by the atoms' potentials in each slab's middle, and followed to the interface along any field there.", "check_against_measurements": {"summary": "The valence offsets were compared with published measurements on 103 pairs, whatever face was measured, and the conduction offsets on 40, many of them derived from measured gaps. They were 0.91 and 0.93 eV off (root mean square). Half of the valence offsets were within 0.38 eV, but 19 missed by over 1 eV, and the worst by 3.9 eV. Sorted afterwards, those with a face that is said to be made neutral by a partly filled plane, or with a warning of a field, did no better than predicting no change, and those with a gap of over 6 eV were about 1.2 eV off. The work and the dipole are unchecked. About a fifth of the library was added after this comparison: most of its magnets, ordered alloys and semimetals, every crystal of over 24 atoms, and those with Pr, Nd or a noble gas.", "properties": {"valence offset": {"bar": "missed, with a mean error in a change of 0.92 eV, against a bar of 0.35 and 1.76 for predicting no change", "least_change_taken_as_resolved": "0.95 eV"}, "conduction offset": {"bar": "missed, with a mean error in a change of 0.70 eV, against a bar of 0.35 and 1.42 for predicting no change", "least_change_taken_as_resolved": "0.95 eV"}}}, "known_limit": "Where our DFT code holds a lanthanide's 4f shell in the core, it uses pslibrary's PAW files with an added f projector. That projector was set by agreement with VASP, so a repeat in VASP isn't wholly independent.", "warnings": ["The 4f electrons of Ho are held in the core, as for a trivalent atom, by pslibrary's PAW files with an added f projector that was set by agreement with VASP.", "Only those faces of Ca₂GeO₄ that have small cells were tried, so it may have one of lower energy.", "Nothing tests how far the two crystals would react in time, or whether this interface could be grown. Other faces, endings or oxygen contents can give very different values."], "caution": "Some of these results are doubtful; see the notes after them.", "substrate": {"formula": "Ca2GeO4", "space_group": "Pnma", "lattice_lengths_A": [11.354, 6.769, 5.237], "face": "(101)", "cells_in_the_ending": 1, "outer_planes_before_relaxing": "Ca₂, O₃ at 0.6 Å, Ca₂O at 1.3 Å, GeO₂ at 1.6 Å (the cut goes through a plane of Ca₄, and leaves it partly filled, with Ca₂)", "on_the_relaxed_bare_face": "each element's outermost atom lies at a depth of 0.0 Å for Ca, 0.3 Å for O and 1.1 Å for Ge", "hse06_gap_eV": 5.45, "r2scan_rvv10_gap_without_spin_orbit_coupling_eV": 4.23, "spin_orbit_coupling_included": true, "bare_ionisation_energy_eV": 5.49, "bare_electron_affinity_eV": 0.04}, "film": {"formula": "KHoS2", "space_group": "R-3m", "lattice_lengths_A": [4.0, 4.0, 21.816], "face": "(0001)", "cells_in_the_ending": 2, "outer_planes_before_relaxing": "K, S₂ at 2.2 Å", "on_the_relaxed_bare_face": "each element's outermost atom lies at a depth of 0.0 Å for K, 1.8 Å for S and 3.3 Å for Ho", "note": "The lattice lengths are the unstrained crystal's, and the bare levels the strained film's.", "hse06_gap_eV": 3.18, "r2scan_rvv10_gap_without_spin_orbit_coupling_eV": 2.65, "spin_orbit_coupling_included": true, "bare_ionisation_energy_eV": 2.39, "bare_electron_affinity_eV": -0.79}, "fit": "6 cells of KHoS₂(0001) on 1 of Ca₂GeO₄(101), with [1-100] along [010], in 84.6 Å² and 184 atoms; the film is strained by +4.2% and −2.3% in the plane and −0.4% along its normal", "values": {"valence_offset_eV": 1.79, "conduction_offset_eV": -0.48, "work_of_separation_J_per_m2": 1.16, "shortest_distance_across_A": 2.44, "interface_dipole_eV": -1.3, "alignment": "straddling (type I), with the lower conduction edge in KHoS₂ and the higher valence edge in KHoS₂"}, "standard_errors": {}, "definitions": {"valence_offset_eV": "The film's valence edge less the substrate's.", "conduction_offset_eV": "The film's conduction edge less the substrate's.", "work_of_separation_J_per_m2": "The energy to part the interface into two relaxed slabs, with the film still strained.", "shortest_distance_across_A": "The shortest distance between an atom of the substrate and one of the film.", "interface_dipole_eV": "How far joining raises the film's levels against the substrate's, from where a common vacuum level puts them."}, "search": ["the learned potential PET-MAD, with D3's dispersion, relaxed 32 placings, and has a work of separation of 1.24 J/m² for this one", "Ca₂GeO₄ ends, before relaxing and in one cell of its face, in Ca₂, O₃ at 0.6 Å, Ca₂O at 1.3 Å, GeO₂ at 1.6 Å (the cut goes through a plane of Ca₄, and leaves it partly filled, with Ca₂)", "KHoS₂(0001) is made neutral by a partly filled outer plane, and ends, before relaxing and in 2 cells of its face, in K, S₂ at 2.2 Å", "the potential has no spin, and was given Y in place of Ho"], "other_endings": [], "bonding": "shortest distance across 2.44 Å (K–O, the film's atom first); contacts within 1.17 times their covalent radii and 0.7 Å of both atoms' shortest: K–O 8.3 per nm² at 2.44–2.73 Å, S–Ca 4.7 per nm² at 2.82–3.06 Å, K–Ge 1.2 per nm² at 3.09 Å", "structure": {"cell_A": [[6.769, 0.0, 0.0], [0.0, 12.504, 0.0], [0.0, 0.0, 53.76]], "symbols": "Ca Ca O O O O Ca Ca O O Ge O O Ge Ge O O Ge O O Ca Ca O O O O Ca Ca Ca Ca O O O O Ca Ca O O Ge O O Ge Ge O O Ge O O Ca Ca O O O O Ca Ca Ca Ca O O O O Ca Ca O O Ge O O Ge Ge O O Ge O O Ca Ca O O O O Ca Ca Ca Ca O O O O Ca Ca O O Ge O O Ge Ge O O Ge O O Ca Ca O O O O Ca Ca K S S Ho Ho S S K K S S Ho Ho S S K K S S Ho Ho S S K K S S Ho Ho S S K K S S Ho Ho S S K K S S Ho Ho S S K K S S Ho Ho S S K K S S Ho Ho S S K K S S Ho Ho S S K", "substrate_atoms": 112, "positions_from_the_learned_potential_A": [[0.32, 3.78, 6.7], [6.44, 10.45, 6.7], [3.22, 12.42, 7.02], [0.24, 0.03, 6.99], [1.69, 5.33, 7.07], [5.29, 4.87, 7.46], [5.0, 0.87, 7.91], [5.07, 7.02, 8.1], [5.12, 9.33, 8.04], [1.43, 10.27, 7.91], [1.76, 12.03, 7.85], [3.73, 2.65, 8.65], [6.49, 2.7, 8.53], [1.7, 5.99, 8.65], [5.06, 3.75, 8.83], [3.09, 7.0, 9.08], [0.32, 7.03, 9.05], [5.06, 10.13, 9.6], [5.1, 11.91, 9.56], [1.72, 0.13, 9.53], [1.73, 2.52, 9.8], [1.67, 8.89, 9.76], [1.68, 4.82, 10.0], [5.08, 4.58, 10.37], [3.64, 9.83, 10.59], [6.46, 9.8, 10.63], [0.02, 5.94, 11.18], [0.04, 12.14, 11.12], [3.38, 12.17, 11.13], [3.36, 5.93, 11.19], [3.1, 1.98, 11.73], [0.29, 1.98, 11.71], [1.69, 7.42, 11.82], [5.08, 7.03, 12.29], [5.08, 3.03, 12.44], [5.08, 9.31, 12.51], [5.08, 11.73, 12.71], [1.69, 12.33, 12.74], [1.69, 1.61, 12.74], [3.68, 4.85, 13.28], [6.48, 4.85, 13.28], [1.69, 8.16, 13.39], [5.08, 5.88, 13.65], [3.09, 9.19, 13.77], [0.29, 9.19, 13.77], [5.08, 12.43, 14.31], [5.08, 1.71, 14.31], [1.69, 2.31, 14.34], [1.69, 4.73, 14.53], [1.69, 11.01, 14.61], [1.69, 7.01, 14.75], [5.08, 6.64, 15.22], [3.68, 12.05, 15.33], [6.48, 12.05, 15.33], [0.0, 8.12, 15.9], [0.0, 1.86, 15.9], [3.38, 1.86, 15.9], [3.38, 8.12, 15.9], [3.09, 4.18, 16.47], [0.29, 4.18, 16.47], [1.69, 9.59, 16.58], [5.08, 9.23, 17.05], [5.08, 5.22, 17.19], [5.08, 11.51, 17.27], [5.08, 1.42, 17.46], [1.69, 2.02, 17.49], [1.69, 3.8, 17.49], [3.68, 7.05, 18.03], [6.48, 7.05, 18.03], [1.69, 10.36, 18.15], [5.08, 8.07, 18.41], [3.09, 11.38, 18.53], [0.29, 11.38, 18.53], [5.08, 2.12, 19.06], [5.08, 3.91, 19.07], [1.69, 4.5, 19.1], [1.69, 6.92, 19.29], [1.69, 0.7, 19.37], [1.69, 9.2, 19.51], [5.11, 8.83, 19.97], [3.68, 1.74, 20.09], [6.48, 1.74, 20.08], [6.77, 10.34, 20.62], [0.01, 4.05, 20.67], [3.4, 4.09, 20.61], [3.41, 10.33, 20.57], [3.12, 6.39, 21.22], [0.35, 6.42, 21.3], [1.72, 11.67, 21.48], [5.08, 11.45, 21.71], [5.1, 7.38, 21.97], [5.06, 1.19, 22.06], [5.04, 3.62, 22.15], [1.74, 4.24, 22.21], [1.76, 6.01, 22.28], [3.69, 9.23, 22.62], [6.4, 9.27, 22.83], [1.63, 12.43, 23.08], [5.0, 10.34, 23.08], [3.07, 0.86, 23.6], [0.33, 1.08, 23.22], [5.14, 4.28, 23.78], [5.08, 6.07, 23.85], [1.86, 6.78, 23.87], [1.72, 9.08, 23.52], [1.8, 2.85, 23.96], [1.56, 11.16, 24.34], [4.8, 11.05, 24.62], [3.67, 3.93, 24.71], [6.59, 3.73, 24.56], [3.44, 6.04, 25.36], [3.15, 11.96, 25.71], [0.03, 9.87, 47.06], [4.51, 9.87, 45.19], [1.12, 7.79, 45.22], [2.24, 9.87, 43.74], [5.59, 7.78, 43.72], [6.72, 9.87, 42.24], [3.31, 7.79, 42.24], [1.03, 7.79, 40.11], [4.41, 9.87, 40.11], [5.56, 7.79, 37.96], [2.17, 9.87, 37.96], [3.28, 7.79, 36.49], [6.67, 9.87, 36.49], [1.01, 7.79, 35.03], [4.39, 9.87, 35.03], [2.16, 9.87, 32.87], [5.54, 7.79, 32.87], [6.63, 9.87, 30.72], [3.22, 7.8, 30.78], [4.31, 9.86, 29.29], [0.96, 7.8, 29.25], [2.1, 9.9, 27.73], [5.38, 7.74, 27.79], [6.51, 9.89, 25.92], [0.03, 1.53, 47.06], [4.51, 1.54, 45.19], [1.12, 11.95, 45.22], [2.24, 1.53, 43.74], [5.59, 11.95, 43.72], [6.72, 1.54, 42.24], [3.31, 11.96, 42.24], [1.03, 11.96, 40.11], [4.41, 1.54, 40.11], [5.56, 11.95, 37.96], [2.17, 1.54, 37.96], [3.28, 11.96, 36.49], [6.67, 1.54, 36.49], [1.01, 11.96, 35.03], [4.39, 1.54, 35.03], [2.16, 1.54, 32.87], [5.54, 11.96, 32.87], [6.63, 1.54, 30.71], [3.2, 11.96, 30.75], [4.31, 1.58, 29.26], [0.94, 11.97, 29.23], [2.05, 1.46, 27.64], [5.35, 11.96, 27.84], [5.89, 1.5, 25.59], [0.03, 5.7, 47.06], [4.51, 5.7, 45.19], [1.12, 3.62, 45.22], [2.24, 5.7, 43.74], [5.59, 3.62, 43.72], [6.72, 5.7, 42.24], [3.31, 3.62, 42.24], [1.03, 3.62, 40.11], [4.41, 5.7, 40.11], [5.56, 3.62, 37.96], [2.17, 5.7, 37.96], [3.28, 3.62, 36.49], [6.67, 5.7, 36.49], [1.01, 3.62, 35.03], [4.39, 5.7, 35.03], [2.16, 5.7, 32.87], [5.54, 3.62, 32.87], [6.67, 5.71, 30.75], [3.19, 3.6, 30.77], [4.37, 5.67, 29.34], [0.95, 3.58, 29.18], [2.12, 5.73, 27.84], [5.41, 3.67, 27.87], [0.07, 5.95, 25.75]], "relaxed_positions_A": [[0.32, 3.78, 6.7], [6.44, 10.45, 6.7], [3.22, 12.42, 7.02], [0.24, 0.03, 6.99], [1.69, 5.33, 7.07], [5.29, 4.87, 7.46], [5.0, 0.87, 7.91], [5.07, 7.02, 8.1], [5.12, 9.33, 8.04], [1.43, 10.27, 7.91], [1.76, 12.03, 7.85], [3.73, 2.65, 8.65], [6.49, 2.7, 8.53], [1.7, 5.99, 8.65], [5.06, 3.75, 8.83], [3.09, 7.0, 9.08], [0.32, 7.03, 9.05], [5.06, 10.13, 9.6], [5.1, 11.91, 9.56], [1.72, 0.13, 9.53], [1.73, 2.52, 9.8], [1.67, 8.89, 9.76], [1.68, 4.82, 10.0], [5.08, 4.58, 10.37], [3.64, 9.83, 10.59], [6.46, 9.8, 10.63], [0.02, 5.94, 11.18], [0.04, 12.14, 11.12], [3.38, 12.17, 11.13], [3.36, 5.93, 11.19], [3.1, 1.98, 11.73], [0.29, 1.98, 11.71], [1.69, 7.42, 11.82], [5.08, 7.03, 12.29], [5.08, 3.03, 12.44], [5.08, 9.31, 12.51], [5.08, 11.73, 12.71], [1.69, 12.33, 12.74], [1.69, 1.61, 12.74], [3.68, 4.85, 13.28], [6.48, 4.85, 13.28], [1.69, 8.16, 13.39], [5.08, 5.88, 13.65], [3.09, 9.19, 13.77], [0.29, 9.19, 13.77], [5.08, 12.43, 14.31], [5.08, 1.71, 14.31], [1.69, 2.31, 14.34], [1.69, 4.73, 14.53], [1.69, 11.01, 14.61], [1.69, 7.01, 14.75], [5.08, 6.64, 15.22], [3.68, 12.05, 15.33], [6.48, 12.05, 15.33], [0.0, 8.12, 15.9], [0.0, 1.86, 15.9], [3.38, 1.86, 15.9], [3.38, 8.12, 15.9], [3.09, 4.18, 16.47], [0.29, 4.18, 16.47], [1.69, 9.59, 16.58], [5.08, 9.23, 17.05], [5.08, 5.22, 17.19], [5.08, 11.51, 17.27], [5.08, 1.42, 17.46], [1.69, 2.02, 17.49], [1.69, 3.8, 17.49], [3.68, 7.05, 18.03], [6.48, 7.05, 18.03], [1.69, 10.36, 18.15], [5.08, 8.07, 18.41], [3.09, 11.38, 18.53], [0.29, 11.38, 18.53], [5.08, 2.12, 19.06], [5.08, 3.91, 19.07], [1.69, 4.5, 19.1], [1.69, 6.92, 19.29], [1.69, 0.7, 19.37], [1.69, 9.2, 19.51], [5.11, 8.83, 19.97], [3.67, 1.74, 20.08], [6.48, 1.74, 20.08], [6.77, 10.34, 20.63], [0.01, 4.05, 20.67], [3.41, 4.09, 20.61], [3.41, 10.33, 20.57], [3.12, 6.39, 21.21], [0.35, 6.42, 21.3], [1.72, 11.66, 21.47], [5.08, 11.44, 21.7], [5.1, 7.38, 21.98], [5.06, 1.18, 22.07], [5.05, 3.61, 22.14], [1.74, 4.22, 22.2], [1.76, 6.0, 22.28], [3.69, 9.22, 22.62], [6.4, 9.28, 22.83], [1.64, 12.41, 23.08], [4.99, 10.34, 23.08], [3.07, 0.86, 23.57], [0.33, 1.06, 23.22], [5.14, 4.27, 23.77], [5.07, 6.06, 23.84], [1.86, 6.76, 23.87], [1.72, 9.07, 23.53], [1.8, 2.84, 23.96], [1.56, 11.16, 24.34], [4.78, 11.05, 24.62], [3.67, 3.9, 24.69], [6.59, 3.73, 24.55], [3.43, 6.0, 25.37], [3.13, 11.95, 25.73], [0.04, 9.88, 47.04], [4.51, 9.88, 45.17], [1.12, 7.8, 45.2], [2.24, 9.87, 43.72], [5.59, 7.79, 43.7], [6.72, 9.88, 42.22], [3.31, 7.8, 42.22], [1.03, 7.8, 40.09], [4.41, 9.88, 40.09], [5.56, 7.8, 37.94], [2.18, 9.88, 37.94], [3.28, 7.8, 36.47], [6.67, 9.88, 36.47], [1.01, 7.8, 35.01], [4.39, 9.88, 35.01], [2.16, 9.88, 32.85], [5.54, 7.8, 32.85], [6.63, 9.88, 30.68], [3.22, 7.81, 30.74], [4.31, 9.87, 29.28], [0.96, 7.8, 29.25], [2.1, 9.91, 27.74], [5.39, 7.75, 27.8], [6.51, 9.92, 25.92], [0.04, 1.54, 47.04], [4.51, 1.54, 45.17], [1.12, 11.96, 45.2], [2.24, 1.54, 43.72], [5.59, 11.96, 43.7], [6.72, 1.55, 42.22], [3.31, 11.96, 42.22], [1.03, 11.96, 40.09], [4.41, 1.54, 40.09], [5.56, 11.96, 37.94], [2.18, 1.54, 37.94], [3.28, 11.96, 36.47], [6.67, 1.54, 36.47], [1.01, 11.96, 35.01], [4.39, 1.55, 35.01], [2.16, 1.54, 32.85], [5.54, 11.96, 32.85], [6.62, 1.54, 30.67], [3.2, 11.97, 30.71], [4.31, 1.59, 29.24], [0.94, 11.99, 29.22], [2.04, 1.47, 27.64], [5.35, 11.97, 27.84], [5.87, 1.5, 25.58], [0.04, 5.71, 47.04], [4.51, 5.71, 45.17], [1.12, 3.63, 45.2], [2.24, 5.71, 43.72], [5.59, 3.63, 43.7], [6.72, 5.71, 42.22], [3.31, 3.63, 42.22], [1.03, 3.63, 40.09], [4.41, 5.71, 40.09], [5.56, 3.63, 37.94], [2.18, 5.71, 37.94], [3.28, 3.63, 36.47], [6.67, 5.71, 36.47], [1.01, 3.63, 35.01], [4.39, 5.71, 35.01], [2.16, 5.71, 32.85], [5.54, 3.63, 32.85], [6.67, 5.71, 30.71], [3.19, 3.61, 30.73], [4.37, 5.68, 29.32], [0.95, 3.6, 29.17], [2.11, 5.74, 27.85], [5.41, 3.68, 27.86], [0.06, 5.94, 25.75]], "largest_force_eV_per_A": 0.038}, "notes_on_the_results": {"warnings": ["Ca₂GeO₄'s bare levels, and so the dipole, are those of its partly filled plane, and may be far from a real surface's. So may the line-up, where the crystals hardly bond.", "KHoS₂'s bare levels, and so the dipole, are those of its partly filled plane, and may be far from a real surface's. So may the line-up, where the crystals hardly bond."]}, "run_times": ["structure search with the learned potential PET-MAD and D3 (184 atoms): 429 s on 16 vCPUs (AMD EPYC).", "r²SCAN+rVV10 potentials and edges of a bulk crystal in our DFT code, 2 runs (4 to 28 atoms): 6 to 8 s each on 16 vCPUs (AMD EPYC).", "HSE06 band edges of a bulk crystal in our DFT code (28 atoms): 22 s on 60 vCPUs (AMD EPYC).", "HSE06 band edges of a bulk crystal in our DFT code (4 atoms): 18 s on 16 vCPUs (AMD EPYC).", "r²SCAN+rVV10 relaxation of a slab in our DFT code, 3 runs (72 to 184 atoms): 76 to 910 s each on 16 vCPUs (AMD EPYC).", "r²SCAN+rVV10 single point of a slab in our DFT code, 3 runs (72 to 184 atoms): 68 to 247 s each on 16 vCPUs (AMD EPYC)."]}